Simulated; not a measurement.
{"formula": "Sc20Si12C", "space_group": "P2/m", "property": "magnetic ground state among collinear orders", "method": {"name": "r²SCAN", "program": "dft", "known_error": "On metals with no moment on V to Ni or in an f shell in our tests, it told rightly whether a magnet has a net moment or is an antiferromagnet in 4 of 7, gave moments to 7 of 18 that have no magnetic order, and made weak magnets' moments several times too large. Its competing phases and elements may have used any of our builds. Put on one zero, their energies agreed within 0.13 meV per atom in nine of ten, but about one magnetic run in fifty ended in another state."}, "values": {"magnetic_order": "none", "kind_of_order_is_decided_in_this_method": true, "net_moment_μB_per_formula_unit": 0.0}, "structure": {"cell": {"a": 5.85, "b": 13.668, "c": 7.895, "beta": 90.02}, "sites": [["Sc", "2i", 0, 0.3357, 0], ["Sc", "2j", 0.5, 0.3312, 0], ["Sc", "2k", 0, 0.1697, 0.5], ["Sc", "2l", 0.5, 0.1643, 0.5], ["Sc", "2m", 0.2268, 0, 0.7659], ["Sc", "2n", 0.2521, 0.5, 0.2577], ["Sc", "4o", 0.2269, 0.1174, 0.1178], ["Sc", "4o", 0.2518, 0.3794, 0.6202], ["Si", "2m", 0.2402, 0, 0.4001], ["Si", "2n", 0.2556, 0.5, 0.8946], ["Si", "4o", 0.2461, 0.1999, 0.8005], ["Si", "4o", 0.2525, 0.303, 0.3025], ["C", "1a", 0, 0, 0]], "relaxed_in": "r²SCAN", "starting_structure": "a guess, made by putting other elements into another crystal's structure, and relaxing or resizing it with learned potentials"}, "ground_state": {"method": "r²SCAN", "program": "dft", "energy_above_hull_meV_per_atom": 2}, "notes_on_the_results": {"notes": ["No lower state came from starting with parallel or opposed spins."]}}